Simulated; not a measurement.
{"material": "Pa-3 CuS₂(100) on I4/mmm K₂MgH₄(001)", "family": "metals on semiconductors and insulators", "design": {"substrate": "K2MgH4", "film": "CuS2", "fit": 1}, "method": "One abrupt interface between two stoichiometric slabs in vacuum, at 0 K, with the film strained to the substrate. Indices are on the axes of each space group's standard setting. Each crystal was relaxed beforehand in r²SCAN+rVV10 in VASP. The learned potential PET-MAD ranked its faces and endings, and with D3 chose the arrangement, and but for magnetic metals and some other magnets set the film's thinning and inner displacements and each slab's far face, which DFT holds as they are. r²SCAN+rVV10 in our DFT code (PAW, 480 eV, dipole correction) relaxed up to 6 Å on each side of the interface, and the same atoms of each slab alone, for up to three pairs of endings. The values are those of the pair with the highest work of separation less the cost of its two cuts, which is the potential's less what the bare slabs gain in DFT. Band edges are those of the unstrained bulk crystals in HSE06, plus any spin–orbit shift from r²SCAN in VASP, lined up by the atoms' potentials in each slab's middle, and followed to the interface along any field there.", "check_against_measurements": {"summary": "The barriers were compared with published measurements on 249 pairs, whatever face was measured and with a pair's two barriers related by its measured gap, and were 0.45 eV off for electrons and 0.53 for holes (root mean square), with the largest misses on wide gaps. Their differences between two substrates under one metal beat predicting none, though for electrons only narrowly without the gaps of over 5 eV, but those between two metals on one substrate didn't: they were 0.44 eV off against 0.38, though 70% of those measured at 0.2 eV or more had the right sign. The works were compared with those of 62 pairs, mostly from liquid drops on ceramics or glass and then raised by 28% (the median by which the solid metals' calculated surface energies exceed their liquids' measured surface tensions), and were 0.76 J/m² too high on average, most of all on nitrides, SiC and diamond, and their differences were worse than predicting none (1.04 against 0.54 J/m²). The dipole is unchecked. Where two metals' barriers were calculated to differ by 0.65 eV or more, the measured difference was typically a third of that, so a ranking of metals is the calculation's, and may not hold in real contacts. The 25 electron barriers that were calculated at 0.6 eV or less, with 1.5 eV or more for holes, were 0.5 eV too low on average. About a fifth of the library was added after this comparison: most of its magnets, ordered alloys and semimetals, every crystal of over 24 atoms, and those with Pr, Nd or a noble gas. Eleven electron barriers with those metals, seven of them Cr's, were then 0.77 eV off, or 0.43 without Cr on BN, which was 2.2 eV too low. Three more were stopped unfinished.", "properties": {"electron barrier": {"bar": "missed, with an error in a change of substrate of 0.63 eV, against a bar of 0.40 and 1.31 for predicting no change", "least_change_taken_as_resolved": "0.65 eV"}, "hole barrier": {"bar": "missed, with an error in a change of substrate of 0.80 eV, against a bar of 0.40 and 1.71 for predicting no change", "least_change_taken_as_resolved": "0.8 eV"}}, "failed": {"a barrier's change between two metals on one substrate": "an error of 0.44 eV, against a bar of 0.40 and 0.38 for predicting no change", "work of separation": "an error in a change of 1.04 J/m², against a bar of 0.45 and 0.54 for predicting no change"}}, "known_limit": "Against measurements of liquid metals on crystals with a gap, this method's works of separation did worse than predicting no change. They are those of ideal, clean faces, and can be many times the measured ones, above all on diamond, SiC and nitrides. Our DFT code often warns that a k-mesh, which is shifted off Γ, lacks the crystal's symmetry. For 107 bulk crystals with that warning, the HSE06 gaps were within 0.1 eV of VASP's. Its effect on the slabs is untested.", "warnings": ["Nothing tests how far the two crystals would react in time, or whether this interface could be grown. Other faces, endings or oxygen contents can give very different values."], "substrate": {"formula": "K2MgH4", "space_group": "I4/mmm", "lattice_lengths_A": [3.986, 3.986, 13.451], "face": "(001)", "cells_in_the_ending": 1, "outer_planes_before_relaxing": "KH, MgH₂ at 2.0 Å", "on_the_relaxed_bare_face": "each element's outermost atom lies at a depth of 0.0 Å for H, 0.0 Å for K and 2.0 Å for Mg", "hse06_gap_eV": 4.6, "r2scan_rvv10_gap_without_spin_orbit_coupling_eV": 4.06, "spin_orbit_coupling_included": false, "bare_ionisation_energy_eV": 4.19, "bare_electron_affinity_eV": -0.41}, "film": {"formula": "CuS2", "space_group": "Pa-3", "lattice_lengths_A": [5.761, 5.761, 5.761], "face": "(100)", "cells_in_the_ending": 1, "outer_planes_before_relaxing": "S₂, Cu₂ at 0.6 Å, S₂ at 1.2 Å, S₂ at 2.9 Å", "on_the_relaxed_bare_face": "each element's outermost atom lies at a depth of 0.0 Å for S and 0.8 Å for Cu", "note": "The lattice lengths are the unstrained crystal's, and the bare levels the strained film's.", "bare_work_function_eV": 5.22}, "fit": "1 cell of CuS₂(100) on 2 of K₂MgH₄(001), with [001] along [1-10], in 31.8 Å² and 66 atoms; the film is strained by −2.1% and −2.1% in the plane and +3.3% along its normal", "values": {"electron_barrier_eV": 4.11, "hole_barrier_eV": 0.49, "work_of_separation_J_per_m2": 0.32, "shortest_distance_across_A": 3.15, "interface_dipole_eV": 1.52}, "standard_errors": {}, "definitions": {"electron_barrier_eV": "The substrate's conduction edge less the Fermi level.", "hole_barrier_eV": "The Fermi level less the substrate's valence edge.", "work_of_separation_J_per_m2": "The energy to part the interface into two relaxed slabs, with the film still strained.", "shortest_distance_across_A": "The shortest distance between an atom of the substrate and one of the film.", "interface_dipole_eV": "How far joining raises the film's levels against the substrate's, from where a common vacuum level puts them."}, "search": ["the learned potential PET-MAD, with D3's dispersion, relaxed 32 placings, and has a work of separation of 0.58 J/m² for this one", "K₂MgH₄ ends, before relaxing and in one cell of its face, in KH, MgH₂ at 2.0 Å", "CuS₂ ends, before relaxing and in one cell of its face, in S₂, Cu₂ at 0.6 Å, S₂ at 1.2 Å, S₂ at 2.9 Å"], "other_endings": [], "bonding": "shortest distance across 3.15 Å (S–H, the film's atom first); contacts within 1.17 times their covalent radii and 0.7 Å of both atoms' shortest: S–K 9.4 per nm² at 3.26–3.57 Å", "structure": {"cell_A": [[3.986, 3.986, 0.0], [-3.986, 3.986, 0.0], [0.0, 0.0, 44.8]], "symbols": "H K Mg H H K H H K Mg H H K H H K Mg H H K H H K Mg H H K H H K Mg H H K H H K Mg H H K H S S Cu Cu S S S S Cu Cu S S S S Cu Cu S S S S Cu Cu S S", "substrate_atoms": 42, "positions_from_the_learned_potential_A": [[3.98, 3.98, 7.28], [-2.0, 5.97, 7.31], [3.98, 3.99, 9.25], [-2.0, 3.99, 9.27], [0.0, 1.99, 9.27], [1.99, 1.99, 11.19], [3.98, 3.98, 11.26], [1.99, 1.99, 13.96], [0.0, 0.0, 14.01], [1.99, 1.99, 15.96], [0.0, 1.99, 15.96], [-1.99, 3.99, 15.96], [0.0, 0.0, 17.91], [1.99, 1.99, 17.96], [3.98, 3.99, 20.61], [1.99, 1.99, 20.76], [3.98, 3.99, 22.66], [-2.0, 3.99, 22.59], [-0.0, 2.0, 22.59], [1.98, 1.99, 24.62], [3.98, 3.99, 24.56], [-0.01, 3.98, 7.28], [1.99, 5.97, 7.31], [-0.0, 3.99, 9.25], [1.99, 3.99, 9.27], [0.0, 5.98, 9.27], [1.99, 5.98, 11.19], [-0.0, 3.98, 11.26], [-1.99, 1.99, 13.96], [0.0, 3.99, 14.01], [-1.99, 1.99, 15.96], [0.0, 5.98, 15.96], [1.99, 3.99, 15.96], [0.0, 3.99, 17.91], [-1.99, 1.99, 17.96], [-0.01, 3.99, 20.61], [1.98, 5.98, 20.78], [-0.01, 3.99, 22.68], [1.98, 3.98, 22.59], [-0.01, 5.98, 22.59], [1.98, 5.98, 24.83], [-0.0, 4.0, 24.58], [-1.65, 3.81, 37.52], [1.5, 4.65, 37.52], [-0.6, 1.84, 36.72], [-0.47, 5.7, 36.72], [-3.36, 3.78, 36.42], [1.47, 2.94, 36.42], [-0.57, 4.89, 34.48], [-1.41, 1.74, 34.49], [1.44, 3.72, 33.97], [-2.58, 3.75, 33.97], [-0.56, 6.56, 33.34], [0.27, 1.76, 33.35], [-1.72, 3.75, 31.57], [1.44, 4.57, 31.57], [-0.58, 1.76, 30.96], [-0.55, 5.71, 30.94], [-3.4, 3.74, 30.43], [1.43, 2.9, 30.43], [-0.52, 4.92, 28.52], [-1.4, 1.79, 28.46], [1.53, 3.7, 28.2], [-2.6, 3.85, 28.21], [-0.49, 6.64, 27.41], [0.37, 1.82, 27.43]], "relaxed_positions_A": [[3.98, 3.98, 7.28], [-2.0, 5.97, 7.31], [3.98, 3.99, 9.25], [-2.0, 3.99, 9.27], [0.0, 1.99, 9.27], [1.99, 1.99, 11.19], [3.98, 3.98, 11.26], [1.99, 1.99, 13.96], [0.0, 0.0, 14.01], [1.99, 1.99, 15.96], [0.0, 1.99, 15.96], [-1.99, 3.99, 15.96], [0.0, 0.0, 17.91], [1.99, 1.99, 17.96], [3.98, 3.99, 20.66], [1.98, 1.99, 20.71], [3.97, 3.99, 22.65], [-2.0, 3.99, 22.64], [-0.01, 1.99, 22.64], [1.98, 1.99, 24.6], [3.97, 3.99, 24.59], [-0.01, 3.98, 7.28], [1.99, 5.97, 7.31], [-0.0, 3.99, 9.25], [1.99, 3.99, 9.27], [0.0, 5.98, 9.27], [1.99, 5.98, 11.19], [-0.0, 3.98, 11.26], [-1.99, 1.99, 13.96], [0.0, 3.99, 14.01], [-1.99, 1.99, 15.96], [0.0, 5.98, 15.96], [1.99, 3.99, 15.96], [0.0, 3.99, 17.91], [-1.99, 1.99, 17.96], [-0.01, 3.99, 20.66], [1.98, 5.98, 20.73], [-0.01, 3.99, 22.67], [1.98, 3.98, 22.63], [-0.01, 5.98, 22.64], [1.98, 5.98, 24.79], [-0.01, 3.99, 24.61], [-1.65, 3.8, 37.5], [1.5, 4.64, 37.5], [-0.6, 1.83, 36.7], [-0.47, 5.69, 36.7], [-3.36, 3.77, 36.4], [1.47, 2.93, 36.4], [-0.57, 4.88, 34.46], [-1.41, 1.73, 34.47], [1.44, 3.71, 33.95], [-2.58, 3.74, 33.95], [-0.56, 6.55, 33.32], [0.27, 1.75, 33.33], [-1.73, 3.74, 31.59], [1.43, 4.56, 31.59], [-0.58, 1.75, 30.99], [-0.55, 5.72, 30.98], [-3.39, 3.75, 30.43], [1.43, 2.9, 30.44], [-0.51, 4.94, 28.55], [-1.38, 1.79, 28.49], [1.53, 3.71, 28.2], [-2.58, 3.84, 28.21], [-0.49, 6.65, 27.42], [0.38, 1.81, 27.44]], "largest_force_eV_per_A": 0.017}, "run_times": ["structure search with the learned potential PET-MAD and D3 (66 atoms): 130 s on 16 vCPUs (AMD EPYC).", "r²SCAN+rVV10 potentials and edges of a bulk crystal in our DFT code (7 atoms): 5 s on 16 vCPUs (AMD EPYC).", "HSE06 band edges of a bulk crystal in our DFT code (7 atoms): 7 s on 16 vCPUs (AMD EPYC).", "r²SCAN+rVV10 relaxation of a slab in our DFT code, 3 runs (24 to 66 atoms): 45 to 192 s each on 16 vCPUs (Intel Xeon).", "r²SCAN+rVV10 single point of a slab in our DFT code, 3 runs (24 to 66 atoms): 22 to 180 s each on 16 vCPUs (AMD EPYC, Intel Xeon)."]}